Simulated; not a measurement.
{"film": "amorphous In–Zn oxide (In:Zn = 1:2)", "defect": "an oxygen vacancy", "series": "Oxygen vacancies in amorphous In–Zn oxide (In:Zn = 1:2), from site to site", "method": "Plane-wave PAW DFT in our DFT code, at the one k-point (¼, ¼, ¼) and at the film's own fixed lattice. r²SCAN found the structures, with the middle of a smooth cutoff at 330 eV in the searches and then at 540 eV. HSE06, DD-PBE0 and HISS are single points at those structures, at 510 eV. DD-PBE0 has 1/ε∞ = 0.249 of exact exchange, by the film's calculated ε∞, and HISS is a double range-separated hybrid. An even number of electrons was relaxed without spin, and then tested for a lower magnetic state in r²SCAN, but in the hybrids only at saddles with a narrow gap. \"HSE06, relaxed\" is no single point, but has each structure converged again in HSE06. At each charge DFT relaxed starting structures about the site, and for a full shell that stayed there a learned potential proposed more. The lowest form at the site was taken, which needn't be the lowest in the cell. Where hops were searched, it then settled, step by step, into any lower minimum that it reaches with its electrons kept, either over less than 0.2 eV or, if that minimum is no hop away, by a way no higher than its lowest hop. Values are for the settled form unless they say otherwise. A vacancy lies at that O site of the perfect film which is left over when all O are matched to those by the least movement, so it can move while trapped electrons stay on some of the same metals. An ionised one often settles at another site, and its main level then includes that move. Annealing, which wasn't done, would let an ionised one find lower sites and the glass close up further about it, and so raise its levels. A hop moves an O or H by over 1.5 Å to another site, or changes what an H is bonded to. It keeps any trapped electrons at every minimum and saddle on its way, and in r²SCAN has a barrier back of at least 0.15 eV. Its barrier is r²SCAN's highest saddle over the start, with no zero-point energy or correction for images. Where it has several, those within 0.1 eV of that one were tested too, and some lower ones, as where its prefactor is large. Its rate adds the waiting time over any of them that lengthens the wait by a quarter or more in some method. An untested one may still be the slowest. A rate is along that one way, and counts no time in any minimum but the start. A hop's end may fall further. A single hop may be undone, so these aren't the activation energies of diffusion. Climbing-image nudged elastic bands (NEBs) ran towards the likeliest neighbouring minima. A saddle was sought at each hump, and any that converged was relaxed down both sides, until saddles, or NEBs with no hump, joined the two ends, or a few rounds had run. The lowest hops found are given, with each sort of end in turn. Rates are from harmonic transition-state theory with quantum modes and no thermal expansion, times Skodje and Truhlar's tunnelling factor for a parabolic barrier. A prefactor is one saddle's rate divided by exp(−barrier/kT), so it includes the zero-point energy, which the barrier leaves out. Every method's rate has r²SCAN's prefactor, in which any other mode within 15 cm⁻¹ of zero counts as 15. The modes are the whole cell's, at the lower cutoff. Structures and charges are r²SCAN's. In, Ga and Zn count as bonded to O within 2.65, 2.35 and 2.5 Å, and to H within 2.45, 2.2 and 2.25. A bond to O is broken or made if it passes that by 0.15 Å on both sides. Coordinates are in Å from the O, the vacant site, the H or the middle of two H.", "film's_making": "The film is modelled by 7 cubic, periodic and stoichiometric cells of 156 atoms, with no surface and no hydrogen of their own. A learned potential cooled each from a melt, at 10 K/ps from 1,900 to 700 K, at no pressure. 1 more of this film's cells was dropped for beginning to crystallise. r²SCAN relaxed the cells to zero pressure, though a cube keeps a shear stress of about 1 GPa, and aged them: it put a vacancy (neutral, and +2) or a proton at each O, or a hydride beside each metal atom, relaxed, undid that and relaxed again, and kept any form that was over 0.04 eV lower with no O–O or metal–metal bond. A wider search can still find lower ones. A sputtered or ALD film isn't made so, and its structure may differ.", "known_errors": "At 34 sites r²SCAN's search was repeated with twice the effort and another seed. Of their 50 lowest barriers, 37 stayed within 0.05 eV. The rest moved by a median of 24%, and three several-fold, mostly as the defect began in another form. At the full cutoff and with opposite finite differences, 12 hops' r²SCAN prefactors moved by 0.08 of a decade (root mean square; 20%), but the harmonic approximation itself wasn't tested. Converged again in cells eight times as large, in r²SCAN at the lower cutoff, 61 barriers moved by 0.10 eV (root mean square; 12% of their mean), and most where the defect rearranges the film widely. Nine more had saddles whose filled level lay over r²SCAN's conduction edge or within 0.3 eV of it, and at least four of those ionised. Even with their electrons kept at the defect, the nine fell by 25% on average (17% in HSE06 at those structures), and two by over 75%. At the same structures, 31 r²SCAN barriers differed in VASP by 0.05 eV (root mean square; 6%). Against the RPA at the same structures, 36 barriers of defects with H were on average 12% lower in r²SCAN, and 7 to 8% in HSE06 and DD-PBE0, while HISS's scattered by 12%. For 24 of bare vacancies, the root mean square difference was 5% in HSE06 and DD-PBE0, 10% in r²SCAN and 14% in HISS. ", "lab_check": "We found no measured barrier or rate that is known to be this defect's, so these values are unchecked. Models of films' anneals and transistors' drift that were built on like calculations have missed their tests against measurements.", "cell": {"atoms": "In24 Zn48 O84", "side_Å": 12.44, "film's_density_g/cm³": 6.17}, "site": "cell 3, site 136 (In2Zn2), an O that was chosen at random, apart from its cell's others", "charges": [{"charge": "+2", "start": {"vacant_O_site_in_the_perfect_film": {"its_metals_(and_how_many_O_each_has)": "Zn at 1.99 Å (4 O), Zn at 2.08 Å (4 O), In at 2.14 Å (5 O), In at 2.16 Å (6 O)", "Bader_charge_e": -1.29, "electron's_potential_energy_over_the_mean_at_O_eV": -0.02}}, "search": "12 relaxations at neighbouring places, 19 NEBs and 22 saddles", "hops": [{"hop": "the vacancy moves", "saddles_on_the_way": 1, "film's_change": {"furthest_move": "O by 1.79 Å", "move_over_0.5_Å": "1 O", "bonds_broken": "2 In–O", "bonds_made": "1 Zn–O"}, "saddle": {"its_unstable_mode_moves_most": "O", "moving_O's_metals": "In at 1.98 Å (4 O), In at 2.05 Å (6 O)", "atoms_within_3.5_Å_of_the_moving_O_xyz": "O 0.00 0.00 0.00; In -0.70 -1.82 -0.33; In -0.23 1.79 0.98; Zn -1.00 1.01 -2.42; O 1.93 2.06 0.35; In 2.89 0.16 0.25; O -0.23 2.95 -0.95; O 2.59 -0.69 -1.59; O -0.23 1.05 3.06; Zn 1.58 2.43 -1.59; O 0.26 -3.23 0.89; O 0.83 1.16 -3.07; O -0.06 -2.70 -2.09; O -2.36 2.22 1.25", "imaginary_wavenumber_cm⁻¹": 151}, "end": {"metals_about_the_emptied_site": "In4"}, "end_over_the_start_eV": {"r²SCAN": -0.02, "HSE06": -0.11, "DD-PBE0": -0.1, "HISS": -0.19, "HSE06, relaxed": -0.12}, "barrier_eV": {"r²SCAN": 0.38, "HSE06": 0.31, "DD-PBE0": 0.32, "HISS": 0.27, "HSE06, relaxed": 0.31}, "barrier's_range_across_methods": {"eV": 0.11, "percent_of_their_mean": 34}, "zero-point_change_eV": 0.01, "rates": {"100 °C": {"prefactor_THz": 3.1, "log10_of_the_rate_per_second": {"r²SCAN": 7.4, "HSE06": 8.3, "DD-PBE0": 8.2, "HISS": 8.8, "HSE06, relaxed": 8.3}, "range_in_decades": 1.5}, "250 °C": {"prefactor_THz": 3.4, "log10_of_the_rate_per_second": {"r²SCAN": 8.9, "HSE06": 9.5, "DD-PBE0": 9.5, "HISS": 9.9, "HSE06, relaxed": 9.5}, "range_in_decades": 1.1}, "400 °C": {"prefactor_THz": 3.5, "log10_of_the_rate_per_second": {"r²SCAN": 9.7, "HSE06": 10.2, "DD-PBE0": 10.2, "HISS": 10.5, "HSE06, relaxed": 10.2}, "range_in_decades": 0.8}}}, {"hop": "the vacancy moves", "saddles_on_the_way": 2, "film's_change": {"furthest_move": "O by 2.51 Å", "move_over_0.5_Å": "3 O, 2 Zn and 1 In", "bonds_broken": "3 In–O and 2 Zn–O", "bonds_made": "3 In–O"}, "saddle": {"its_unstable_mode_moves_most": "O", "moving_O's_metals": "Zn at 1.90 Å (3 O), Zn at 1.92 Å (4 O), Zn at 2.05 Å (5 O)", "atoms_within_3.5_Å_of_the_moving_O_xyz": "O 0.00 0.00 0.00; Zn -1.84 0.29 -0.37; Zn 1.09 1.48 0.57; Zn 0.33 -1.58 -1.26; O -1.84 -1.28 -1.46; O 2.45 -1.16 0.62; In -0.77 -2.18 1.81; O -0.20 2.94 0.66; Zn 2.98 0.02 -0.85; O -0.34 -3.19 0.07; O 0.28 -0.93 3.08; O 0.51 -0.84 -3.13; O 1.51 1.58 2.53; O -3.00 1.64 0.18; In 0.86 1.20 -3.11; O 2.87 1.89 -0.15", "imaginary_wavenumber_cm⁻¹": 88}, "end": {"metals_about_the_emptied_site": "InZn4"}, "end_over_the_start_eV": {"r²SCAN": 0.07, "HSE06": 0.04, "DD-PBE0": 0.04, "HISS": -0.06}, "barrier_eV": {"r²SCAN": 0.75, "HSE06": 0.72, "DD-PBE0": 0.72, "HISS": 0.64, "HSE06, relaxed": 0.72}, "barrier's_range_across_methods": {"eV": 0.11, "percent_of_their_mean": 16}, "zero-point_change_eV": 0.05, "rates": {"100 °C": {"prefactor_THz": 0.19, "log10_of_the_rate_per_second": {"r²SCAN": 1.1, "HSE06": 1.5, "DD-PBE0": 1.5, "HISS": 2.6, "HSE06, relaxed": 1.5}, "range_in_decades": 1.5}, "250 °C": {"prefactor_THz": 0.25, "log10_of_the_rate_per_second": {"r²SCAN": 4.1, "HSE06": 4.4, "DD-PBE0": 4.4, "HISS": 5.2, "HSE06, relaxed": 4.4}, "range_in_decades": 1.1}, "400 °C": {"prefactor_THz": 0.27, "log10_of_the_rate_per_second": {"r²SCAN": 5.8, "HSE06": 6.0, "DD-PBE0": 6.0, "HISS": 6.6, "HSE06, relaxed": 6.0}, "range_in_decades": 0.8}}, "notes": ["At the end, relaxing in HSE06 led to another structure, with a move of 1.1 Å, so that has no value."]}, {"hop": "the vacancy moves", "saddles_on_the_way": 1, "film's_change": {"furthest_move": "O by 2.55 Å", "move_over_0.5_Å": "4 O and 2 Zn", "bonds_broken": "1 In–O and 7 Zn–O", "bonds_made": "2 In–O and 4 Zn–O"}, "saddle": {"its_unstable_mode_moves_most": "O", "moving_O's_metals": "Zn at 1.91 Å (4 O), In at 2.06 Å (6 O), Zn at 2.18 Å (5 O), Zn at 2.37 Å (4 O)", "atoms_within_3.5_Å_of_the_moving_O_xyz": "O 0.00 0.00 0.00; Zn -0.52 -0.74 -1.68; In 0.49 -0.20 1.99; Zn 1.97 0.54 -0.74; Zn -2.31 -0.07 0.51; O -2.18 0.46 -1.35; O 2.49 0.28 1.15; O 1.43 -0.64 -2.30; O -1.69 0.35 2.26; O 1.17 -2.30 1.75; Zn -1.68 2.36 -1.15; O 0.52 1.90 2.53; In 0.80 3.07 0.82; O -1.37 3.12 0.63", "imaginary_wavenumber_cm⁻¹": 90}, "end": {"metals_about_the_emptied_site": "In2Zn2"}, "end_over_the_start_eV": {"r²SCAN": -0.63, "HSE06": -0.69, "DD-PBE0": -0.7, "HISS": -0.94, "HSE06, relaxed": -0.7}, "barrier_eV": {"r²SCAN": 0.78, "HSE06": 0.77, "DD-PBE0": 0.77, "HISS": 0.71, "HSE06, relaxed": 0.76}, "barrier's_range_across_methods": {"eV": 0.07, "percent_of_their_mean": 10}, "zero-point_change_eV": 0.03, "rates": {"100 °C": {"prefactor_THz": 11.0, "log10_of_the_rate_per_second": {"r²SCAN": 2.5, "HSE06": 2.6, "DD-PBE0": 2.6, "HISS": 3.5, "HSE06, relaxed": 2.7}, "range_in_decades": 1.0}, "250 °C": {"prefactor_THz": 14.0, "log10_of_the_rate_per_second": {"r²SCAN": 5.6, "HSE06": 5.7, "DD-PBE0": 5.7, "HISS": 6.3, "HSE06, relaxed": 5.8}, "range_in_decades": 0.7}, "400 °C": {"prefactor_THz": 15.0, "log10_of_the_rate_per_second": {"r²SCAN": 7.3, "HSE06": 7.4, "DD-PBE0": 7.4, "HISS": 7.9, "HSE06, relaxed": 7.5}, "range_in_decades": 0.5}}}]}, {"charge": "0", "start": {"vacant_O_site_in_the_perfect_film": {"its_metals_(and_how_many_O_each_has)": "Zn at 1.99 Å (4 O), Zn at 2.08 Å (4 O), In at 2.14 Å (5 O), In at 2.16 Å (6 O)", "Bader_charge_e": -1.29, "electron's_potential_energy_over_the_mean_at_O_eV": -0.02}, "trapped_electrons": {"of_the_highest_filled_level": "Zn with 3 O has 14% (and gains 0.35 e), In with 4 O has 12% (and gains 0.43 e), In with 5 O has 9% (and gains 0.27 e)", "closest_of_those_metals": "Zn–In at 3.02 Å, against 3.38 in the perfect film"}}, "search": "13 relaxations at neighbouring places, 12 NEBs and 13 saddles", "ionising": "It can give electrons to the conduction band. In r²SCAN the lowest such way found has its top 0.02 eV over the start. That is only an upper bound, and has no rate, since the band lies well over its true edge at this k-point.", "hops": "None with a converged saddle and its electrons trapped all the way was found within about 3.5 eV, which doesn't show that there is none."}], "note_on_the_runs": "A run of rough relaxations has up to four, with the time of all and the steps of the longest.", "run_times": ["rough r²SCAN relaxations of a search, in our DFT code, 7 runs (155 atoms): 22 to 267 s each on 8 vCPUs (AMD EPYC).", "rough r²SCAN bands, with their saddles and descents, in our DFT code, 31 runs (155 atoms): 62 to 929 s each on 8 vCPUs (AMD EPYC).", "r²SCAN saddle search and single point, in our DFT code, 4 runs (155 atoms): 157 to 213 s each on 8 vCPUs (AMD EPYC).", "single points in HSE06, DD-PBE0, HISS, with the search for lower states, in our DFT code, 6 runs (155 atoms): 33 to 56 s each on one H200.", "HSE06 saddle search and single point, in our DFT code, 3 runs (155 atoms): 20 to 23 s each on one H200.", "r²SCAN relaxation and single point, in our DFT code, 3 runs (155 atoms): 125 to 160 s each on 8 vCPUs (AMD EPYC).", "HSE06 relaxation and single point, in our DFT code, 3 runs (155 atoms): 17 to 20 s each on one H200.", "the whole cell's rough r²SCAN force constants, by finite differences, in our DFT code, 4 runs (155 atoms): 130 to 154 s each on one H200."]}